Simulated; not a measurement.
{"film": "amorphous In–Ga–Zn oxide (In:Ga:Zn = 10:1:1)", "defect": "one H in an oxygen vacancy", "series": "Single H atoms in oxygen vacancies in amorphous In–Ga–Zn oxide (In:Ga:Zn = 10:1:1), from site to site", "method": "Plane-wave PAW DFT in our DFT code, at the one k-point (¼, ¼, ¼) and at the film's own fixed lattice. r²SCAN found the structures, with the middle of a smooth cutoff at 330 eV in the searches and then at 540 eV. HSE06, DD-PBE0 and HISS are single points at those structures, at 510 eV. DD-PBE0 has 1/ε∞ = 0.25 of exact exchange, by the film's calculated ε∞, and HISS is a double range-separated hybrid. An even number of electrons was relaxed without spin, and then tested for a lower magnetic state in r²SCAN, but in the hybrids only at saddles with a narrow gap. \"HSE06, relaxed\" is no single point, but has each structure converged again in HSE06. At each charge DFT relaxed starting structures about the site, and for a full shell that stayed there a learned potential proposed more. The lowest form at the site was taken, which needn't be the lowest in the cell. Where hops were searched, it then settled, step by step, into any lower minimum that it reaches with its electrons kept, either over less than 0.2 eV or, if that minimum is no hop away, by a way no higher than its lowest hop. Values are for the settled form unless they say otherwise. Only forms with the H on metal were searched, and a hydroxyl beside trapped electrons may lie lower. Further electrons count as the defect's if a metal within 4.2 Å of the H has a good share of them, so their trap may be a new bond beside it. Some starts at −1 moved metals or an O by 1 to 3 Å to make room for one, and how fast such a form arises is unknown. The learned potential followed up only the first round of those starts, and only where that gave a new or lower form. A hop moves an O or H by over 1.5 Å to another site, or changes what an H is bonded to. It keeps any trapped electrons at every minimum and saddle on its way, and in r²SCAN has a barrier back of at least 0.15 eV. Its barrier is r²SCAN's highest saddle over the start, with no zero-point energy or correction for images. Where it has several, those within 0.1 eV of that one were tested too, and some lower ones, as where its prefactor is large. Its rate adds the waiting time over any of them that lengthens the wait by a quarter or more in some method. An untested one may still be the slowest. A rate is along that one way, and counts no time in any minimum but the start. A hop's end may fall further. A single hop may be undone, so these aren't the activation energies of diffusion. Climbing-image nudged elastic bands (NEBs) ran towards the likeliest neighbouring minima. A saddle was sought at each hump, and any that converged was relaxed down both sides, until saddles, or NEBs with no hump, joined the two ends, or a few rounds had run. The lowest hops found are given, with each sort of end in turn. Rates are from harmonic transition-state theory with quantum modes and no thermal expansion, times Skodje and Truhlar's tunnelling factor for a parabolic barrier. A prefactor is one saddle's rate divided by exp(−barrier/kT), so it includes the zero-point energy, which the barrier leaves out. Every method's rate has r²SCAN's prefactor, in which any other mode within 15 cm⁻¹ of zero counts as 15. The modes are the whole cell's, at the lower cutoff. Structures and charges are r²SCAN's. In, Ga and Zn count as bonded to O within 2.65, 2.35 and 2.5 Å, and to H within 2.45, 2.2 and 2.25. A bond to O is broken or made if it passes that by 0.15 Å on both sides. Coordinates are in Å from the O, the vacant site, the H or the middle of two H.", "film's_making": "The film is modelled by 7 cubic, periodic and stoichiometric cells of 177 atoms, with no surface and no hydrogen of their own. A learned potential cooled each from a melt, at 30 K/ps from 1,900 to 700 K, at no pressure. Most compositions were cooled more slowly, but those like this one then tend to crystallise. 1 more of this film's cells was dropped for beginning to crystallise. r²SCAN relaxed the cells to zero pressure, though a cube keeps a shear stress of about 1 GPa, and aged them: it put a vacancy (neutral, and +2) or a proton at each O, or a hydride beside each metal atom, relaxed, undid that and relaxed again, and kept any form that was over 0.04 eV lower with no O–O or metal–metal bond. A wider search can still find lower ones. A sputtered or ALD film isn't made so, and its structure may differ.", "known_errors": "At 34 sites r²SCAN's search was repeated with twice the effort and another seed. Of their 50 lowest barriers, 37 stayed within 0.05 eV. The rest moved by a median of 24%, and three several-fold, mostly as the defect began in another form. At the full cutoff and with opposite finite differences, 12 hops' r²SCAN prefactors moved by 0.08 of a decade (root mean square; 20%), but the harmonic approximation itself wasn't tested. Converged again in cells eight times as large, in r²SCAN at the lower cutoff, 61 barriers moved by 0.10 eV (root mean square; 12% of their mean), and most where the defect rearranges the film widely. Nine more had saddles whose filled level lay over r²SCAN's conduction edge or within 0.3 eV of it, and at least four of those ionised. Even with their electrons kept at the defect, the nine fell by 25% on average (17% in HSE06 at those structures), and two by over 75%. At the same structures, 31 r²SCAN barriers differed in VASP by 0.05 eV (root mean square; 6%). Against the RPA at the same structures, 36 barriers of defects with H were on average 12% lower in r²SCAN, and 7 to 8% in HSE06 and DD-PBE0, while HISS's scattered by 12%. For 24 of bare vacancies, the root mean square difference was 5% in HSE06 and DD-PBE0, 10% in r²SCAN and 14% in HISS.", "lab_check": "We found no measured barrier or rate that is known to be this defect's, so these values are unchecked. Models of films' anneals and transistors' drift that were built on like calculations have missed their tests against measurements.", "cell": {"atoms": "In60 Ga6 Zn6 O105", "side_Å": 13.24, "film's_density_g/cm³": 6.57}, "site": "cell 3, site 87 (In4), an O that was chosen at random, apart from its cell's others", "charges": [{"charge": "+1", "start": {"vacant_O_site_in_the_perfect_film": {"its_metals_(and_how_many_O_each_has)": "In at 2.11 Å (5 O), In at 2.18 Å (6 O), In at 2.20 Å (5 O), In at 2.44 Å (7 O)", "Bader_charge_e": -1.3, "electron's_potential_energy_over_the_mean_at_O_eV": 0.02}, "hydrogen_is": "H on metal", "hydrogen": [{"nearest_O_Å": 2.564, "its_metals": "In at 1.85 Å (4 O), In at 2.08 Å (5 O)", "Bader_charge_e": -0.47}]}, "search": "36 relaxations at neighbouring places, 21 NEBs and 22 saddles", "ionising": "It can give electrons to the conduction band, as it becomes a hydroxyl. In r²SCAN the lowest such way found has its top 1.07 eV over the start. That is only an upper bound, and has no rate, since the band lies well over its true edge at this k-point.", "hops": [{"hop": "from H on metal to a hydroxyl", "saddles_on_the_way": 1, "H_moves_Å": [3.28], "film's_change": {"furthest_move": "O by 0.50 Å", "bonds_broken": "1 In–O", "bonds_made": "1 In–O"}, "saddle": {"its_unstable_mode_moves_most": "H", "hydrogen": [{"nearest_O_Å": 1.552, "its_metals": "In at 1.82 Å (4 O)", "Bader_charge_e": -0.05}], "atoms_within_3.5_Å_of_the_moving_H_xyz": "H 0.00 0.00 0.00; O 0.35 1.51 -0.03; In -1.08 -1.21 -0.83; Zn -0.60 1.81 1.67; O 0.50 0.03 2.54; In 1.55 -1.53 1.66; O -2.28 0.77 -1.35; In 2.35 1.46 -0.49; In -0.97 2.55 -1.33; O 0.40 1.15 -2.84; O 2.99 -0.18 0.85; O -0.01 -1.95 -2.52; O -2.22 0.74 2.24; O 2.92 0.04 -1.87", "imaginary_wavenumber_cm⁻¹": 906}, "end": {"hydrogen_is": "a hydroxyl", "hydrogen": [{"nearest_O_Å": 1.008, "next_O_Å": 1.66, "between_those_O_Å": 2.65, "nearest_O's_metals": "Zn at 2.06 Å (5 O), In at 2.12 Å (5 O), In at 2.19 Å (6 O)", "Bader_charge_e": 0.61}], "trapped_electrons": {"of_the_highest_filled_level": "In with 4 O has 24% (and gains 0.73 e), In with 5 O has 8% (and gains 0.22 e)", "closest_of_those_metals": "In–In at 3.26 Å, against 3.67 in the perfect film"}}, "end_over_the_start_eV": {"r²SCAN": -0.35, "HSE06": -0.32, "DD-PBE0": -0.29, "HISS": -0.02, "HSE06, relaxed": -0.38}, "barrier_eV": {"r²SCAN": 1.04, "HSE06": 1.0, "DD-PBE0": 1.0, "HISS": 1.06, "HSE06, relaxed": 1.02}, "barrier's_range_across_methods": {"eV": 0.06, "percent_of_their_mean": 6}, "zero-point_change_eV": -0.02, "rates": {"100 °C": {"prefactor_THz": 9.2, "log10_of_the_rate_per_second": {"r²SCAN": -1.0, "HSE06": -0.5, "DD-PBE0": -0.6, "HISS": -1.3, "HSE06, relaxed": -0.8}, "range_in_decades": 0.8, "H's_rate_over_D's": 2.1}, "250 °C": {"prefactor_THz": 6.4, "log10_of_the_rate_per_second": {"r²SCAN": 2.8, "HSE06": 3.2, "DD-PBE0": 3.1, "HISS": 2.6, "HSE06, relaxed": 3.0}, "range_in_decades": 0.6, "H's_rate_over_D's": 1.7}, "400 °C": {"prefactor_THz": 5.5, "log10_of_the_rate_per_second": {"r²SCAN": 5.0, "HSE06": 5.3, "DD-PBE0": 5.2, "HISS": 4.8, "HSE06, relaxed": 5.1}, "range_in_decades": 0.4, "H's_rate_over_D's": 1.5}}, "notes": ["At the end, in r²SCAN, the highest filled level lies over the conduction edge or within 0.3 eV of it, so in a larger cell the band may take its electrons."]}, {"hop": "from H on metal to a hydroxyl", "saddles_on_the_way": 1, "H_moves_Å": [3.19], "film's_change": {"furthest_move": "Zn by 0.49 Å", "bonds_broken": "1 Zn–O"}, "saddle": {"its_unstable_mode_moves_most": "H", "hydrogen": [{"nearest_O_Å": 1.4, "next_O_Å": 2.51, "between_those_O_Å": 2.88, "nearest_O's_metals": "In at 2.10 Å (5 O), In at 2.21 Å (6 O), In at 2.24 Å (5 O), Zn at 2.43 Å (5 O)", "its_metals": "In at 1.94 Å (4 O), In at 2.20 Å (5 O)", "Bader_charge_e": 0.01}], "atoms_within_3.5_Å_of_the_moving_H_xyz": "H 0.00 0.00 0.00; O 0.84 0.33 1.07; In -0.77 -0.67 -1.65; In -1.07 -0.53 1.85; Zn -0.30 2.37 0.42; In 2.06 -1.28 0.48; O 0.71 2.09 -1.21; O -1.87 1.28 1.10; O 0.18 -2.34 1.39; O 1.15 -0.98 -2.34; O -1.84 1.15 -2.53; O -0.31 -2.97 -1.50; O 3.39 0.18 -0.35", "imaginary_wavenumber_cm⁻¹": 1248}, "end": {"hydrogen_is": "a hydroxyl", "hydrogen": [{"nearest_O_Å": 1.003, "next_O_Å": 1.64, "between_those_O_Å": 2.64, "nearest_O's_metals": "In at 2.13 Å (6 O), In at 2.19 Å (6 O), In at 2.37 Å (5 O)", "Bader_charge_e": 0.62}], "trapped_electrons": {"of_the_highest_filled_level": "In with 4 O has 22% (and gains 0.64 e), In with 5 O has 13% (and gains 0.35 e)", "closest_of_those_metals": "In–In at 3.14 Å, against 3.67 in the perfect film"}}, "end_over_the_start_eV": {"r²SCAN": -0.32, "HSE06": -0.35, "DD-PBE0": -0.33, "HISS": -0.14, "HSE06, relaxed": -0.35}, "barrier_eV": {"r²SCAN": 1.34, "HSE06": 1.34, "DD-PBE0": 1.36, "HISS": 1.53, "HSE06, relaxed": 1.35}, "barrier's_range_across_methods": {"eV": 0.19, "percent_of_their_mean": 14}, "zero-point_change_eV": -0.06, "rates": {"100 °C": {"prefactor_THz": 420.0, "log10_of_the_rate_per_second": {"r²SCAN": -3.4, "HSE06": -3.5, "DD-PBE0": -3.7, "HISS": -6.0, "HSE06, relaxed": -3.5}, "range_in_decades": 2.6, "H's_rate_over_D's": 3.4}, "250 °C": {"prefactor_THz": 160.0, "log10_of_the_rate_per_second": {"r²SCAN": 1.3, "HSE06": 1.3, "DD-PBE0": 1.1, "HISS": -0.5, "HSE06, relaxed": 1.2}, "range_in_decades": 1.9, "H's_rate_over_D's": 2.0}, "400 °C": {"prefactor_THz": 110.0, "log10_of_the_rate_per_second": {"r²SCAN": 4.0, "HSE06": 4.0, "DD-PBE0": 3.9, "HISS": 2.6, "HSE06, relaxed": 4.0}, "range_in_decades": 1.4, "H's_rate_over_D's": 1.7}}}, {"hop": "from H on metal to a hydroxyl", "saddles_on_the_way": 1, "H_moves_Å": [2.61], "film's_change": {"furthest_move": "In by 0.63 Å", "move_over_0.5_Å": "1 In", "bonds_broken": "1 In–O", "bonds_made": "1 In–O"}, "saddle": {"its_unstable_mode_moves_most": "H", "hydrogen": [{"nearest_O_Å": 1.452, "its_metals": "In at 1.85 Å (4 O)", "Bader_charge_e": -0.05}], "atoms_within_3.5_Å_of_the_moving_H_xyz": "H 0.00 0.00 0.00; O 0.51 -1.20 -0.64; In 0.13 1.56 -0.99; Ga 0.51 -1.99 1.03; O 1.05 -0.58 2.18; O -1.44 0.40 -2.18; O 1.92 0.80 -1.63; In -0.19 1.25 2.52; In -0.61 -2.06 -2.29; In 2.86 0.57 1.26; O -1.16 -2.64 1.34; In -3.06 -0.23 -0.92; In 2.50 -1.28 -1.77; O 1.70 2.16 1.89", "imaginary_wavenumber_cm⁻¹": 1339}, "end": {"hydrogen_is": "a hydroxyl", "hydrogen": [{"nearest_O_Å": 0.999, "next_O_Å": 1.55, "between_those_O_Å": 2.49, "nearest_O's_metals": "Ga at 1.89 Å (4 O), In at 2.19 Å (6 O), In at 2.31 Å (6 O)", "Bader_charge_e": 0.61}], "trapped_electrons": {"of_the_highest_filled_level": "In with 4 O has 19% (and gains 0.62 e), In with 5 O has 7% (and gains 0.21 e)", "closest_of_those_metals": "In–In at 3.36 Å, against 3.67 in the perfect film"}}, "end_over_the_start_eV": {"r²SCAN": 0.49, "HSE06": 0.47, "DD-PBE0": 0.52, "HISS": 0.8, "HSE06, relaxed": 0.44}, "barrier_eV": {"r²SCAN": 1.51, "HSE06": 1.55, "DD-PBE0": 1.56, "HISS": 1.77, "HSE06, relaxed": 1.55}, "barrier's_range_across_methods": {"eV": 0.26, "percent_of_their_mean": 17}, "zero-point_change_eV": -0.06, "rates": {"100 °C": {"prefactor_THz": 580.0, "log10_of_the_rate_per_second": {"r²SCAN": -5.6, "HSE06": -6.1, "DD-PBE0": -6.4, "HISS": -9.1, "HSE06, relaxed": -6.2}, "range_in_decades": 3.6, "H's_rate_over_D's": 3.8}, "250 °C": {"prefactor_THz": 190.0, "log10_of_the_rate_per_second": {"r²SCAN": -0.2, "HSE06": -0.6, "DD-PBE0": -0.8, "HISS": -2.8, "HSE06, relaxed": -0.6}, "range_in_decades": 2.5, "H's_rate_over_D's": 2.0}, "400 °C": {"prefactor_THz": 130.0, "log10_of_the_rate_per_second": {"r²SCAN": 2.9, "HSE06": 2.5, "DD-PBE0": 2.4, "HISS": 0.9, "HSE06, relaxed": 2.5}, "range_in_decades": 2.0, "H's_rate_over_D's": 1.7}}, "notes": ["At the end, in r²SCAN, the highest filled level lies over the conduction edge or within 0.3 eV of it, so in a larger cell the band may take its electrons."]}]}], "note_on_the_runs": "A run of rough relaxations has up to four, with the time of all and the steps of the longest.", "run_times": ["rough r²SCAN relaxations of a search, in our DFT code, 9 runs (177 atoms): 348 to 730 s each on 8 vCPUs (AMD EPYC).", "rough r²SCAN bands, with their saddles and descents, in our DFT code, 21 runs (177 atoms): 169 to 2,166 s each on 8 vCPUs (AMD EPYC).", "r²SCAN saddle search and single point, in our DFT code, 4 runs (177 atoms): 274 to 401 s each on 8 vCPUs (AMD EPYC).", "single points in HSE06, DD-PBE0, HISS, with the search for lower states, in our DFT code, 6 runs (177 atoms): 40 to 129 s each on one H200.", "HSE06 saddle search and single point, in our DFT code, 3 runs (177 atoms): 30 to 40 s each on one H200.", "r²SCAN relaxation and single point, in our DFT code, 3 runs (177 atoms): 271 to 401 s each on 8 vCPUs (AMD EPYC).", "HSE06 relaxation and single point, in our DFT code, 3 runs (177 atoms): 22 to 29 s each on one H200.", "the whole cell's rough r²SCAN force constants, by finite differences, in our DFT code, 4 runs (177 atoms): 213 to 254 s each on one H200."]}